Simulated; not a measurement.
{"formula": "Ra2InRuO6", "space_group": "Fm-3m", "property": "altermagnetism and spin splitting", "method": {"name": "r²SCAN", "program": "dft", "known_error": "Its classing of a given order agreed with a second analysis for all 137 antiferromagnets in our tests, so it is as sure as the calculated order and structure."}, "notes": ["These values belong to the calculated collinear order, which may well not be the real one, and another order would have others.", "The values leave out spin–orbit coupling.", "The remaining notes are on the crystal's structure and ground state.", "Nearly all the compounds of Ra from which the hull is built are copies of like elements' compounds, so a missing competing phase is likelier than usual.", "The magnetic orders were compared without spin–orbit coupling, which is strong on Ru, and can change which is lowest.", "r²SCAN can choose the wrong magnetic order, or give one to a crystal that really has none."], "caution": "The crystal's structure or ground state is in some doubt; see the notes after the results.", "values": {"is_altermagnet": false, "largest_spin_moment_within_a_sphere_μB": 1.56}, "structure": {"cell": {"a": 8.313}, "sites": [["Ra", "8c", 0.25, 0.25, 0.25], ["In", "4a", 0, 0, 0], ["Ru", "4b", 0.5, 0.5, 0.5], ["O", "24e", 0.2621, 0, 0]], "relaxed_in": "r²SCAN", "starting_structure": "a guess, made by putting other elements into another crystal's structure, with its cell estimated from like compounds, by learned potentials and a fit to DFT's volumes"}, "ground_state": {"method": "r²SCAN", "program": "dft", "energy_above_hull_meV_per_atom": 0, "magnetic_order": "antiferromagnetic"}, "notes_on_the_results": {"notes": ["In the calculated order, spins are opposed in 2/3 of the Ru–Ru pairs at 5.88 Å and in none at 8.31 Å. The real crystal's pattern can be another.", "It isn't an altermagnet, since a translation takes one spin's atoms to the other's, which makes the two spins' bands the same at every k-point. None of the orders that were searched is one.", "The remaining notes are on the crystal's structure and ground state.", "Without a U, the gap in r²SCAN of a compound with moments on an open d shell can be several times too narrow."]}}